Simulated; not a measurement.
{"property": "segregation of a dopant, solute or vacancy to a planar fault", "host": "TiSi2", "host_structure": "C54", "fault": "stacking fault on (0 0 1), with a shift of 1/4[1 1 0]", "guest": "P on a site of Si", "series": ["Guests on sites of Si at the stacking fault on (0 0 1), with a shift of 1/4[1 1 0] in C54 TiSi2"], "definition": "A segregation energy is that of the cell with the guest at a site, less that with it at the reference, 11.8 Å from the fault's middle. A negative one means that the fault binds the guest.", "method": "r²SCAN, with plane waves and PAW, in a fixed periodic cell of 108 sites, in which the faults lie 26 Å apart and the guest 8.2 Å from its images. The learned potential PET-MAD, which knows no charge, relaxed 15 starts, with the guest or its neighbours pushed off each site. r²SCAN relaxed every atom, from each ideal site, keeping each start's symmetry. The plane waves faded out smoothly about a cutoff of 360 eV, with Gaussian smearing of 0.2 eV, and energies are taken to zero width. It was relaxed on 3×3×1 k-points, and its energy is on 9×9×2. The DFT code's search for lower electronic states ran on each final structure, on the coarser mesh, and included magnetic ones. PBEsol and RPBE repeated the main sites as single points on r²SCAN's structures, at 330 and 330 eV. The structures were scaled by 0.996 for PBEsol and 1.011 for RPBE, which brings the pure host to that functional's own volume. There is no spin–orbit coupling, and no vibration or temperature. Neighbours are listed out to 3.07 Å, or to 1.22 times the nearest one's distance if that is more.", "known_errors": "These segregation energies haven't been checked against measurements. Wider or longer cells, or denser k-meshes, moved the energies of ten substitutional solutes in nonmagnetic elemental metals by 0.005 eV (5%) on average, and at most by 0.02. Larger cells weren't tried in compounds. A search with three times the starts and no symmetry changed one of 13 cases drawn at random, none of them an interstitial, by over 0.01 eV. That was Ni in TiN, by 0.06, which can leave its site in several directions. A metal's expansion is an estimate, corrected by the finer mesh's stress and a guessed stiffness, and can differ by 0.05 Å from its relaxed structure's.", "segregation_energy_on_the_site_nearest_the_fault's_middle_eV": {"r2SCAN": -0.059, "PBEsol": -0.05, "RPBE": -0.053}, "agreement": "The methods agree on the sign. They span 0.009, or 17% of their mean size.", "sites": [{"height_ang": 1.06, "segregation_energy_eV": {"r2SCAN": -0.059, "PBEsol": -0.05, "RPBE": -0.053}, "r2SCAN": {"without_the_guest": {"neighbours_ang": "1 Si at 2.511, 1 Si at 2.549, 1 Ti at 2.569, 1 Ti at 2.574, 1 Si at 2.658, 1 Ti at 2.710, 1 Ti at 2.740, 1 Si at 2.751, 1 Ti at 2.804, 1 Si at 2.846", "bader_charge_e": -0.62}, "neighbours_ang": "1 Ti at 2.519, 1 Si at 2.524, 1 Ti at 2.526, 1 Si at 2.586, 1 Ti at 2.647, 1 Si at 2.665, 1 Ti at 2.692, 1 Ti at 2.771, 1 Si at 2.830, 1 Si at 2.935", "move_off_the_site_ang": 0.03, "bader_charge_e": -1.16, "segregation_on_the_coarser_mesh_eV": -0.072}}, {"height_ang": 3.21, "segregation_energy_eV": {"r2SCAN": -0.053, "PBEsol": -0.05, "RPBE": -0.05}, "r2SCAN": {"without_the_guest": {"neighbours_ang": "1 Si at 2.511, 1 Si at 2.539, 1 Ti at 2.551, 1 Ti at 2.558, 1 Si at 2.679, 1 Ti at 2.720, 1 Si at 2.749, 1 Ti at 2.759, 1 Ti at 2.775, 1 Si at 2.826", "bader_charge_e": -0.63}, "neighbours_ang": "1 Ti at 2.503, 1 Ti at 2.510, 1 Si at 2.529, 1 Si at 2.570, 1 Ti at 2.658, 1 Si at 2.690, 1 Ti at 2.709, 1 Ti at 2.745, 1 Si at 2.827, 1 Si at 2.912", "move_off_the_site_ang": 0.03, "bader_charge_e": -1.16, "segregation_on_the_coarser_mesh_eV": -0.062}}, {"height_ang": 5.35, "segregation_energy_eV": {"r2SCAN": -0.019}, "r2SCAN": {"without_the_guest": {"neighbours_ang": "1 Si at 2.518, 1 Si at 2.539, 1 Ti at 2.554, 1 Ti at 2.562, 1 Si at 2.656, 1 Ti at 2.727, 1 Ti at 2.740, 1 Si at 2.786, 1 Ti at 2.786, 1 Si at 2.812", "bader_charge_e": -0.62}, "neighbours_ang": "1 Ti at 2.505, 1 Ti at 2.515, 1 Si at 2.531, 1 Si at 2.568, 1 Si at 2.650, 1 Ti at 2.668, 1 Ti at 2.683, 1 Ti at 2.764, 1 Si at 2.874, 1 Si at 2.900", "move_off_the_site_ang": 0.04, "bader_charge_e": -1.16, "segregation_on_the_coarser_mesh_eV": -0.024}}, {"height_ang": 9.62, "segregation_energy_eV": {"r2SCAN": 0.0}, "r2SCAN": {"without_the_guest": {"neighbours_ang": "2 Si at 2.521, 2 Ti at 2.546, 1 Si at 2.677, 2 Ti at 2.739, 1 Ti at 2.775, 2 Si at 2.787", "bader_charge_e": -0.62}, "neighbours_ang": "2 Ti at 2.497, 2 Si at 2.543, 1 Si at 2.680, 2 Ti at 2.684, 1 Ti at 2.751, 2 Si at 2.872", "move_off_the_site_ang": 0.03, "bader_charge_e": -1.16, "segregation_on_the_coarser_mesh_eV": -0.002}}, {"height_ang": 11.75, "role": "the reference", "stands_at_eV": 0.0, "r2SCAN": {"without_the_guest": {"neighbours_ang": "2 Si at 2.521, 2 Ti at 2.546, 1 Si at 2.675, 2 Ti at 2.738, 1 Ti at 2.777, 2 Si at 2.789", "bader_charge_e": -0.62}, "neighbours_ang": "2 Ti at 2.498, 1 Si at 2.540, 1 Si at 2.546, 1 Si at 2.678, 2 Ti at 2.683, 1 Ti at 2.752, 2 Si at 2.872", "move_off_the_site_ang": 0.03, "bader_charge_e": -1.16}}], "relaxation_volume_at_the_reference_from_the_cell's_pressure_r2SCAN_ang3": -1.7, "clean_fault_r2SCAN": {"energy_mJ_per_m2": 186, "expansion_along_the_normal_ang": 0.08, "volume_for_each_site_ang3": 14.01}, "perfect_crystal_r2SCAN": {"space_group": "Fddd (70)", "unstrained_cell_to_which_the_indices_refer": {"a_ang": 8.228, "b_ang": 4.778, "c_ang": 8.523, "alpha": 90.0, "beta": 90.0, "gamma": 90.0}, "bulk_modulus_at_fixed_shape_and_sites_GPa": 151}, "structures_r2SCAN": {"about": "The atoms are those nearest the guest, in Å from it, with z along the fault's normal.", "cell_ang": [[7.115, 4.132, 0.0], [-7.157, 4.132, 0.0], [-1.179, -2.066, 25.653]], "at_a_height_of_1.06_ang": ["P 0.000 0.000 0.000", "Ti 1.204 -0.759 2.079", "Si -1.134 0.627 2.166", "Ti -1.126 -0.759 -2.130", "Si 1.268 0.554 -2.185", "Ti -2.317 1.281 0.016", "Si 0.039 2.665 -0.008", "Ti 2.368 1.280 0.014", "Ti 0.048 -2.770 0.018", "Si -2.372 -1.544 0.004", "Si 2.497 -1.543 -0.016", "Si 1.174 2.013 2.155", "Si -1.187 2.072 -2.171", "Si 1.233 -2.104 -2.173", "Si -1.208 -2.157 2.155", "Si -3.504 0.563 -2.155", "Ti 1.214 3.350 -2.183", "Ti -3.536 -0.760 2.136", "Si 3.626 0.613 2.136", "Ti 3.615 -0.764 -2.190", "Si 1.266 -3.520 2.135", "Ti 0.038 1.298 -4.297", "Si 1.264 0.625 4.270", "Ti -1.148 -0.763 4.295", "Si 0.079 -1.462 -4.300", "Si 3.571 2.032 -2.160"], "at_the_reference": ["P 0.000 0.000 0.000", "Ti -0.051 -1.387 2.077", "Ti -1.229 0.645 -2.076", "Si -0.107 1.347 2.150", "Si 1.119 -0.758 -2.158", "Si 2.315 1.346 -0.001", "Ti 2.293 -1.394 -0.003", "Ti -0.074 2.683 -0.004", "Ti -2.380 -1.382 -0.004", "Si -0.075 -2.870 -0.009", "Si -2.531 1.360 0.007", "Si 2.382 -0.004 2.140", "Si 1.176 2.071 -2.146", "Si -2.427 -0.006 2.140", "Si -1.208 -2.104 -2.147", "Ti 3.505 0.652 -2.130", "Si 2.306 -2.797 2.123", "Si -1.285 3.392 -2.129", "Si -2.452 -2.792 2.120", "Si -3.639 -0.743 -2.127", "Ti 1.123 0.655 4.252", "Ti 1.128 0.653 -4.260", "Si -1.270 -0.741 4.251", "Si -1.273 -0.731 -4.252"]}, "run_times": ["r²SCAN relaxation of the perfect crystal, in the DFT code (6 atoms): 77 s on 8 vCPUs (AMD EPYC).", "a search of a boundary's structures on the learned potential PET-MAD (36 atoms): 45 s on 16 vCPUs (AMD EPYC).", "r²SCAN relaxation of a fault, with single points of it and of the perfect crystal, in the DFT code (36 atoms): 435 s on 16 vCPUs (AMD EPYC).", "a search of a guest's sites and forms on the learned potential PET-MAD (108 atoms): 39 s on 16 vCPUs (AMD EPYC).", "r²SCAN runs of the wide cell without a guest, in the DFT code, 2 runs (108 atoms): 243 to 273 s each on 16 vCPUs (AMD EPYC).", "r²SCAN relaxation and single point of a guest at one site, in the DFT code, 5 runs (108 atoms): 502 to 6,079 s each on 16 vCPUs (AMD EPYC, Intel Xeon, Intel Xeon Platinum 8488C).", "PBEsol search for the perfect crystal's volume, in the DFT code (6 atoms): 32 s on 8 vCPUs (AMD EPYC).", "PBEsol single points on r²SCAN's structures, in the DFT code, 3 runs (108 atoms): 501 to 893 s each on 16 vCPUs (Intel Xeon).", "RPBE search for the perfect crystal's volume, in the DFT code (6 atoms): 28 s on 8 vCPUs (AMD EPYC).", "RPBE single points on r²SCAN's structures, in the DFT code, 3 runs (108 atoms): 511 to 728 s each on 16 vCPUs (Intel Xeon)."]}